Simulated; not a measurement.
{"formula": "Mo2AlSi3", "space_group": "P1", "property": "orbital make-up of the electronic states", "method": {"name": "r²SCAN, with Löwdin's projections of the states", "program": "our DFT code", "known_error": "In our tests on 61 crystals, our DFT code and VASP agreed within 0.05 eV on a centre and 1 point on a share nine times in ten, but another choice of orbitals often changes a share by 10 to 60% of itself, and typically moves a centre by 0.1 eV, or by 0.3 for an early metal's d and 0.7 for a metal's p."}, "notes": ["Our DFT code projects the states on free atoms' orbitals, made orthogonal by Löwdin's method, and our own script averages over energy, so counts and shares are approximate.", "A shell's centre is the mean energy of the middle 80% of its filled states, over all its element's atoms, and its marks are the means around their 10% and 90% points. Its count includes its share of the bonds, so a formally empty shell has one too.", "Energies are from the Fermi level, and states are counted down to −17 eV. A shell may have gaps between its marks, so its centre is a mean and needn't be a level. Weight in a distant band can pull a mark far out, and the centre too.", "Densities of states are of both spins, and are converged to about 5%, except beside narrow peaks and in dips. Those at the Fermi level are averaged over about 0.1 eV, so beside a steep edge they take in its tail.", "The rest of the states lies in shells that aren't named, such as most elements' outer s, or in no orbital, as between the atoms. Most metals' empty p shells aren't projected on, so their neighbours' counts and shares take in part of that weight."], "values": {"filled_shells": {"Mo 4d": {"electrons_per_atom": 5.7, "centre_eV": -2.69, "lower_mark_eV": -6.5, "upper_mark_eV": -0.6}, "Al 3p": {"electrons_per_atom": 2.1, "centre_eV": -4.44, "lower_mark_eV": -10.4, "upper_mark_eV": -1.3}, "Si 3p": {"electrons_per_atom": 2.6, "centre_eV": -4.4, "lower_mark_eV": -9.1, "upper_mark_eV": -1.7}}, "states_at_the_fermi_level_per_eV_per_atom": 0.32, "mean_states_per_eV_per_atom_in_ranges_from_the_fermi_level": {"−1.5 to 0 eV": 0.43, "−0.3 to 0 eV": 0.47, "0 to 0.3 eV": 0.25, "0 to 1.5 eV": 0.16}, "shares_at_the_fermi_level_percent": {"Mo 4d": 82, "Si 3p": 8, "Al 3p": 3, "the rest": 7}, "states_at_the_fermi_level_per_eV_per_atom_of_its_element": {"Mo 4d": 0.78, "Al 3p": 0.067, "Si 3p": 0.052}}, "structure": {"cell": {"a": 4.665, "b": 4.674, "c": 13.067, "alpha": 90.03, "beta": 90.16, "gamma": 119.89}, "sites": [["Mo", "1a", 0, 0, 0], ["Mo", "1a", 0.0012, 0.0063, 0.5061], ["Mo", "1a", 0.4963, 0.4967, 0.8423], ["Mo", "1a", 0.4989, 0.4986, 0.3431], ["Mo", "1a", 0.9958, 0.502, 0.6728], ["Mo", "1a", 0.9958, 0.4979, 0.1662], ["Al", "1a", 0.1732, 0.8373, 0.336], ["Al", "1a", 0.6589, 0.8382, 0.6727], ["Al", "1a", 0.6612, 0.8374, 0.1736], ["Si", "1a", 0.1755, 0.8392, 0.836], ["Si", "1a", 0.3317, 0.1687, 0.1714], ["Si", "1a", 0.3339, 0.1709, 0.6714], ["Si", "1a", 0.3375, 0.6812, 0.0045], ["Si", "1a", 0.3367, 0.6828, 0.5052], ["Si", "1a", 0.656, 0.3193, 0.0066], ["Si", "1a", 0.6615, 0.3246, 0.5056], ["Si", "1a", 0.8203, 0.1656, 0.839], ["Si", "1a", 0.8296, 0.1698, 0.339]], "relaxed_in": "r²SCAN", "starting_structure": "a guess, made by putting other elements into another crystal's structure, and relaxing or resizing it with learned potentials"}, "ground_state": {"method": "r²SCAN", "program": "our DFT code", "energy_above_hull_meV_per_atom": 0, "magnetic_order": "none"}, "notes_on_the_results": {"notes": ["Within 1.5 eV of the Fermi level the density of states, per eV and atom and averaged over about 0.1 eV, is highest (0.79) at the lower end of that range. Within 1.5 eV of the Fermi level it is lowest (0.004) at +1.00 eV."]}, "run_times": {"this_property": ["Our DFT code, r²SCAN single point with density of states (18 atoms, 243 k-points, 1,280-point k-mesh for the density of states): 2.7 min on 16 vCPUs (AMD EPYC)."]}}